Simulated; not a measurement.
{"series": "Wet etching by H₃PO₄ with H₃O⁺, with 3 further water molecules: Si(OH)–NHSiH₃, with OH or NHSiH₃ on the centre", "what_changes": "the number of NHSiH₃ groups on the centre", "about": "These values are gathered from the members' own records, and the series may have further members that aren't given here. A pair of members is compared in the methods that have both. The methods disagree on it if two put it in opposite orders, each by more than any stated margin, and it's otherwise too close to tell if one is within that margin. Signs are counted likewise. A percentage is null where the mean size is within the margin. Agreement between methods doesn't show that they're right.", "quantities": [{"quantity": "the free-energy barrier at 25 °C, in kJ/mol, as the largest rise from the separate reactants, their complex or an intermediate", "methods_and_checks": ["Each cluster is a free molecule, whose name gives the bond that breaks after a dash, or as atoms 1 and 2 of its SMILES, and one step's rate isn't a film's etch rate. The functionals' values are def2-TZVPD single points by PySCF 2.15.1, in SMD water unless another continuum is named, on B3LYP-D4's structures, which a learned potential proposed, and with B3LYP-D4's vibrations. Any CCSD(T) is Psi4 1.11's DLPNO, with MP2's correction to the basis limit and ωB97M-V's solvation. The separate reactants are the cluster alone, and the etchant with its waters, each at 1 mol/L but for water, which is pure. Every method's barrier is along the path whose top is the lowest found by ωB97M-V, though it may start from a minimum beside that path, and every method's highest free energy is on that same path, which needn't be the lowest by the other methods. These calculations missed their check against measurements. ωB97M-V's barriers are 13 kJ/mol (17%) off on average for molecules in water, and order 49 of 53 clearly different pairs rightly, but its differences are about as far off as the measured ones are large. Against films' etch rates it's 27 kJ/mol (30%) off for Si, Ge and their compounds, and 44 (54%) too low for metals' oxides. It orders only 24 of 35 clear pairs of films rightly, and wrongly makes nitride faster than silica in dilute HF, and Ge slower than Si in H₂O₂.", "The etchant's parts start together, and the cost of bringing them together from a dilute bath is left out."], "members": [{"member": "Si(OH)₃–NHSiH₃", "note": "Associative. Its zero leaves out the coming together of H₃PO₄ and H₃O⁺ from a dilute bath, whose free energy is +10 kJ/mol by ωB97M-V at 1 mol/L, from three waters round each.", "ωB97M-V": 45.9, "PBE0-D3(BJ)": 40.6, "r²SCAN-D4": 39.7, "LC-ωPBE-D3(BJ)": 48.6, "ωB97M-V in C-PCM": 54.5}, {"member": "Si(NHSiH₃)(OH)₂–NHSiH₃", "note": "Associative. Its zero leaves out the coming together of H₃PO₄ and H₃O⁺ from a dilute bath, whose free energy is +10 kJ/mol by ωB97M-V at 1 mol/L, from three waters round each.", "ωB97M-V": 30.5, "PBE0-D3(BJ)": 34.7, "r²SCAN-D4": 32.3, "LC-ωPBE-D3(BJ)": 35.1, "ωB97M-V in C-PCM": 35.2}, {"member": "Si(NHSiH₃)₂(OH)–NHSiH₃", "note": "Associative. Its zero leaves out the coming together of H₃PO₄ and H₃O⁺ from a dilute bath, whose free energy is +10 kJ/mol by ωB97M-V at 1 mol/L, from three waters round each.", "ωB97M-V": 49.6, "PBE0-D3(BJ)": 49.1, "r²SCAN-D4": 53.4, "LC-ωPBE-D3(BJ)": 47.6}]}, {"quantity": "the path's highest free energy above the separate reactants at 25 °C, in kJ/mol", "methods_and_checks": ["Each cluster is a free molecule, whose name gives the bond that breaks after a dash, or as atoms 1 and 2 of its SMILES, and one step's rate isn't a film's etch rate. The functionals' values are def2-TZVPD single points by PySCF 2.15.1, in SMD water unless another continuum is named, on B3LYP-D4's structures, which a learned potential proposed, and with B3LYP-D4's vibrations. Any CCSD(T) is Psi4 1.11's DLPNO, with MP2's correction to the basis limit and ωB97M-V's solvation. The separate reactants are the cluster alone, and the etchant with its waters, each at 1 mol/L but for water, which is pure. Every method's barrier is along the path whose top is the lowest found by ωB97M-V, though it may start from a minimum beside that path, and every method's highest free energy is on that same path, which needn't be the lowest by the other methods. These calculations missed their check against measurements. ωB97M-V's barriers are 13 kJ/mol (17%) off on average for molecules in water, and order 49 of 53 clearly different pairs rightly, but its differences are about as far off as the measured ones are large. Against films' etch rates it's 27 kJ/mol (30%) off for Si, Ge and their compounds, and 44 (54%) too low for metals' oxides. It orders only 24 of 35 clear pairs of films rightly, and wrongly makes nitride faster than silica in dilute HF, and Ge slower than Si in H₂O₂.", "The etchant's parts start together, and the cost of bringing them together from a dilute bath is left out."], "members": [{"member": "Si(OH)₃–NHSiH₃", "ωB97M-V": 45.9, "PBE0-D3(BJ)": 40.6, "r²SCAN-D4": 39.7, "LC-ωPBE-D3(BJ)": 48.6, "ωB97M-V in C-PCM": 54.5}, {"member": "Si(NHSiH₃)(OH)₂–NHSiH₃", "ωB97M-V": 30.5, "PBE0-D3(BJ)": 34.7, "r²SCAN-D4": 32.3, "LC-ωPBE-D3(BJ)": 35.1, "ωB97M-V in C-PCM": 35.2}, {"member": "Si(NHSiH₃)₂(OH)–NHSiH₃", "ωB97M-V": 49.6, "PBE0-D3(BJ)": 49.1, "r²SCAN-D4": 53.4, "LC-ωPBE-D3(BJ)": 47.6}]}]}